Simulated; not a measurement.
{"material": "F-43m BAs(110) on P2₁/c Pb₂O₃(10-1)", "family": "junctions of semiconductors and insulators", "design": {"substrate": "Pb2O3", "film": "BAs", "fit": 1}, "method": "One abrupt interface between two stoichiometric slabs in vacuum, at 0 K, with the film strained to the substrate. Indices are on the axes of each space group's standard setting. Each crystal was relaxed beforehand in r²SCAN+rVV10 in VASP. The learned potential PET-MAD ranked its faces and endings, and with D3 chose the arrangement, and but for magnetic metals and some other magnets set the film's thinning and inner displacements and each slab's far face, which DFT holds as they are. r²SCAN+rVV10 in our DFT code (PAW, 480 eV, dipole correction) relaxed up to 6 Å on each side of the interface, and the same atoms of each slab alone, for up to three pairs of endings. The values are those of the pair with the highest work of separation less the cost of its two cuts, which is the potential's less what the bare slabs gain in DFT. Band edges are those of the unstrained bulk crystals in HSE06, plus any spin–orbit shift from r²SCAN in VASP, lined up by the atoms' potentials in each slab's middle, and followed to the interface along any field there.", "check_against_measurements": {"summary": "The valence offsets were compared with published measurements on 103 pairs, whatever face was measured, and the conduction offsets on 40, many of them derived from measured gaps. They were 0.91 and 0.93 eV off (root mean square). Half of the valence offsets were within 0.38 eV, but 19 missed by over 1 eV, and the worst by 3.9 eV. Sorted afterwards, those with a face that is said to be made neutral by a partly filled plane, or with a warning of a field, did no better than predicting no change, and those with a gap of over 6 eV were about 1.2 eV off. The work and the dipole are unchecked. About a fifth of the library was added after this comparison: most of its magnets, ordered alloys and semimetals, every crystal of over 24 atoms, and those with Pr, Nd or a noble gas.", "properties": {"valence offset": {"bar": "missed, with a mean error in a change of 0.92 eV, against a bar of 0.35 and 1.76 for predicting no change", "least_change_taken_as_resolved": "0.95 eV"}, "conduction offset": {"bar": "missed, with a mean error in a change of 0.70 eV, against a bar of 0.35 and 1.42 for predicting no change", "least_change_taken_as_resolved": "0.95 eV"}}}, "known_limit": "Our DFT code often warns that a k-mesh, which is shifted off Γ, lacks the crystal's symmetry. For 107 bulk crystals with that warning, the HSE06 gaps were within 0.1 eV of VASP's. Its effect on the slabs is untested.", "warnings": ["Nothing tests how far the two crystals would react in time, or whether this interface could be grown. Other faces, endings or oxygen contents can give very different values."], "caution": "Some of these results are doubtful; see the notes after them.", "substrate": {"formula": "Pb2O3", "space_group": "P2_1/c", "lattice_lengths_A": [7.562, 5.659, 7.824], "face": "(10-1)", "cells_in_the_ending": 1, "outer_planes_before_relaxing": "O, O₂ at 0.5 Å, Pb₂ at 1.1 Å, Pb₂ at 1.5 Å", "on_the_relaxed_bare_face": "each element's outermost atom lies at a depth of 0.0 Å for O and 0.9 Å for Pb", "hse06_gap_eV": 1.99, "r2scan_rvv10_gap_without_spin_orbit_coupling_eV": 1.41, "spin_orbit_coupling_included": true, "bare_ionisation_energy_eV": 6.59, "bare_electron_affinity_eV": 4.61}, "film": {"formula": "BAs", "space_group": "F-43m", "lattice_lengths_A": [4.78, 4.78, 4.78], "face": "(110)", "cells_in_the_ending": 1, "outer_planes_before_relaxing": "BAs, BAs at 1.7 Å", "on_the_relaxed_bare_face": "each element's outermost atom lies at a depth of 0.0 Å for As and 0.5 Å for B", "note": "The lattice lengths are the unstrained crystal's, and the bare levels the strained film's.", "hse06_gap_eV": 1.75, "r2scan_rvv10_gap_without_spin_orbit_coupling_eV": 1.34, "spin_orbit_coupling_included": true, "bare_ionisation_energy_eV": 5.42, "bare_electron_affinity_eV": 3.66}, "fit": "3 cells of BAs(110) on 1 of Pb₂O₃(10-1), with [1-1-2] along [010], in 48.0 Å² and 154 atoms; the film is strained by +2.5% and −3.4% in the plane and +0.5% along its normal", "values": {"valence_offset_eV": 1.13, "conduction_offset_eV": 0.9, "work_of_separation_J_per_m2": 2.32, "shortest_distance_across_A": 1.34, "interface_dipole_eV": -0.05, "alignment": "staggered (type II), with the lower conduction edge in Pb₂O₃ and the higher valence edge in BAs"}, "standard_errors": {}, "definitions": {"valence_offset_eV": "The film's valence edge less the substrate's.", "conduction_offset_eV": "The film's conduction edge less the substrate's.", "work_of_separation_J_per_m2": "The energy to part the interface into two relaxed slabs, with the film still strained.", "shortest_distance_across_A": "The shortest distance between an atom of the substrate and one of the film.", "interface_dipole_eV": "How far joining raises the film's levels against the substrate's, from where a common vacuum level puts them."}, "search": ["the learned potential PET-MAD, with D3's dispersion, relaxed 32 placings, and has a work of separation of 2.46 J/m² for this one", "Pb₂O₃ ends, before relaxing and in one cell of its face, in O, O₂ at 0.5 Å, Pb₂ at 1.1 Å, Pb₂ at 1.5 Å", "BAs ends, before relaxing and in one cell of its face, in BAs, BAs at 1.7 Å"], "other_endings": [], "bonding": "shortest distance across 1.34 Å (B–O, the film's atom first); contacts within 1.17 times their covalent radii and 0.7 Å of both atoms' shortest: B–O 4.2 per nm² at 1.34–1.35 Å, As–O 2.1 per nm² at 1.76 Å, As–Pb 2.1 per nm² at 2.97 Å", "structure": {"cell_A": [[5.659, 0.0, 0.0], [0.0, 8.49, 0.0], [0.0, 0.0, 60.48]], "symbols": "O O O Pb Pb Pb Pb O O O O O O Pb Pb Pb Pb O O O O O O Pb Pb Pb Pb O O O O O O Pb Pb Pb Pb O O O O O O Pb Pb Pb Pb O O O O O O Pb Pb Pb Pb O O O O O O Pb Pb Pb Pb O O O B As B As B As B As B As B As B As B As B As B As B As B As B As B As B As B As B As B As B As B As B As B As B As B As B As B As B As B As B As B As B As B As B As B As B As B As B As B As B As B As B As B As", "substrate_atoms": 70, "positions_from_the_learned_potential_A": [[2.23, 5.74, 7.54], [4.98, 4.03, 7.77], [2.04, 2.29, 8.09], [4.13, 1.86, 8.49], [4.07, 5.79, 8.56], [1.28, 4.14, 8.66], [1.31, 7.99, 8.64], [3.53, 7.78, 9.17], [0.3, 6.04, 9.56], [3.04, 4.65, 10.06], [0.34, 3.17, 10.45], [3.41, 1.76, 10.81], [0.76, 0.1, 10.93], [4.25, 8.08, 11.51], [4.23, 3.64, 11.62], [1.45, 1.86, 11.88], [1.47, 5.86, 11.97], [4.93, 5.43, 12.47], [2.31, 3.71, 12.66], [5.28, 2.35, 13.08], [2.45, 0.83, 13.63], [5.14, 7.97, 14.04], [2.11, 6.28, 14.29], [4.3, 5.81, 14.75], [4.27, 1.36, 14.78], [1.39, 8.08, 15.13], [1.36, 3.63, 15.16], [3.55, 3.16, 15.62], [0.52, 1.46, 15.86], [3.21, 0.11, 16.28], [0.38, 7.08, 16.83], [3.35, 5.73, 17.25], [0.72, 4.04, 17.5], [4.19, 3.57, 17.95], [4.22, 7.61, 17.98], [1.44, 5.84, 18.34], [1.47, 1.39, 18.37], [4.94, 0.91, 18.82], [2.31, 7.71, 19.07], [5.28, 6.36, 19.49], [2.45, 4.84, 20.04], [5.14, 3.49, 20.46], [2.11, 1.8, 20.7], [4.3, 1.32, 21.16], [4.27, 5.36, 21.19], [1.39, 3.6, 21.55], [1.36, 7.64, 21.57], [3.55, 7.16, 22.03], [0.52, 5.47, 22.28], [3.21, 4.12, 22.7], [0.38, 2.6, 23.24], [3.35, 1.25, 23.66], [0.74, 8.0, 23.97], [4.17, 7.66, 24.27], [4.25, 3.16, 24.36], [1.44, 1.36, 24.8], [1.44, 5.51, 24.69], [4.99, 4.95, 25.27], [2.43, 3.22, 25.54], [5.26, 1.83, 25.81], [2.19, 0.35, 26.67], [4.83, 7.74, 27.68], [1.68, 5.81, 27.13], [4.06, 5.55, 27.47], [3.99, 1.36, 27.65], [1.22, 7.69, 28.25], [1.18, 3.56, 27.73], [2.78, 3.96, 29.41], [5.44, 4.65, 29.34], [0.87, 1.36, 29.35], [4.75, 4.68, 52.4], [3.0, 3.83, 52.94], [0.29, 1.73, 51.09], [0.29, 3.81, 51.07], [5.01, 4.56, 49.36], [3.1, 3.83, 49.37], [2.18, 4.55, 47.68], [0.28, 3.83, 47.68], [5.01, 4.55, 45.98], [3.11, 3.83, 45.98], [2.18, 4.55, 44.28], [0.28, 3.83, 44.28], [5.01, 4.55, 42.58], [3.11, 3.83, 42.58], [0.29, 1.72, 40.88], [0.28, 3.83, 40.88], [5.01, 4.55, 39.18], [3.11, 3.83, 39.18], [2.18, 4.55, 37.48], [0.28, 3.83, 37.48], [5.01, 4.55, 35.79], [3.11, 3.83, 35.78], [2.18, 4.56, 34.09], [0.29, 3.82, 34.1], [5.0, 4.57, 32.43], [3.13, 3.82, 32.42], [2.27, 4.35, 30.56], [0.27, 3.82, 30.81], [0.98, 7.51, 52.4], [4.88, 6.66, 52.94], [2.18, 4.56, 51.09], [2.17, 6.64, 51.07], [1.23, 7.39, 49.36], [4.99, 6.66, 49.37], [4.07, 7.38, 47.68], [2.16, 6.66, 47.68], [1.24, 7.38, 45.98], [4.99, 6.66, 45.98], [4.07, 7.38, 44.28], [2.16, 6.66, 44.28], [1.24, 7.38, 42.58], [4.99, 6.66, 42.58], [2.18, 4.55, 40.88], [2.16, 6.66, 40.88], [1.24, 7.38, 39.18], [4.99, 6.66, 39.18], [4.07, 7.38, 37.48], [2.16, 6.66, 37.48], [1.24, 7.38, 35.79], [4.99, 6.66, 35.78], [4.07, 7.39, 34.11], [2.17, 6.67, 34.09], [1.24, 7.42, 32.37], [5.01, 6.65, 32.41], [3.86, 7.55, 31.05], [2.18, 6.58, 30.72], [2.86, 1.85, 52.4], [1.11, 1.0, 52.94], [4.06, 7.39, 51.09], [4.06, 0.98, 51.07], [3.12, 1.73, 49.36], [1.22, 1.0, 49.37], [0.29, 1.72, 47.68], [4.05, 1.0, 47.68], [3.12, 1.72, 45.98], [1.22, 1.0, 45.98], [0.29, 1.72, 44.28], [4.05, 1.0, 44.28], [3.12, 1.72, 42.58], [1.22, 1.0, 42.58], [4.07, 7.38, 40.88], [4.05, 1.0, 40.88], [3.12, 1.72, 39.18], [1.22, 1.0, 39.18], [0.29, 1.72, 37.48], [4.05, 1.0, 37.48], [3.12, 1.72, 35.79], [1.22, 1.0, 35.78], [0.29, 1.72, 34.08], [4.04, 1.0, 34.1], [3.12, 1.72, 32.42], [1.21, 1.03, 32.37], [0.3, 1.67, 30.52], [3.99, 0.99, 30.72]], "relaxed_positions_A": [[2.23, 5.74, 7.54], [4.98, 4.03, 7.77], [2.04, 2.29, 8.09], [4.13, 1.86, 8.49], [4.07, 5.79, 8.56], [1.28, 4.14, 8.66], [1.31, 7.99, 8.64], [3.53, 7.78, 9.17], [0.3, 6.04, 9.56], [3.04, 4.65, 10.06], [0.34, 3.17, 10.45], [3.41, 1.76, 10.81], [0.76, 0.1, 10.93], [4.25, 8.08, 11.51], [4.23, 3.64, 11.62], [1.45, 1.86, 11.88], [1.47, 5.86, 11.97], [4.93, 5.43, 12.47], [2.31, 3.71, 12.66], [5.28, 2.35, 13.08], [2.45, 0.83, 13.63], [5.14, 7.97, 14.04], [2.11, 6.28, 14.29], [4.3, 5.81, 14.75], [4.27, 1.36, 14.78], [1.39, 8.08, 15.13], [1.36, 3.63, 15.16], [3.55, 3.16, 15.62], [0.52, 1.46, 15.86], [3.21, 0.11, 16.28], [0.38, 7.08, 16.83], [3.35, 5.73, 17.25], [0.72, 4.04, 17.5], [4.19, 3.57, 17.95], [4.22, 7.61, 17.98], [1.44, 5.84, 18.34], [1.47, 1.39, 18.37], [4.94, 0.91, 18.82], [2.31, 7.71, 19.07], [5.28, 6.36, 19.49], [2.45, 4.84, 20.04], [5.14, 3.49, 20.46], [2.11, 1.8, 20.7], [4.3, 1.32, 21.16], [4.27, 5.36, 21.19], [1.39, 3.6, 21.55], [1.36, 7.64, 21.57], [3.55, 7.16, 22.03], [0.52, 5.47, 22.28], [3.21, 4.12, 22.7], [0.38, 2.6, 23.24], [3.35, 1.25, 23.66], [0.74, 8.04, 23.89], [4.21, 7.71, 24.33], [4.25, 3.15, 24.37], [1.44, 1.36, 24.79], [1.47, 5.47, 24.79], [5.02, 4.88, 25.32], [2.39, 3.23, 25.49], [5.19, 1.69, 25.73], [2.21, 0.35, 26.58], [4.78, 7.73, 27.68], [1.7, 5.77, 27.15], [4.06, 5.53, 27.55], [3.96, 1.36, 27.63], [1.21, 7.71, 28.26], [1.18, 3.53, 27.84], [2.76, 3.92, 29.49], [5.45, 4.61, 29.4], [0.92, 1.39, 29.44], [4.75, 4.64, 52.5], [3.0, 3.79, 53.03], [0.29, 1.69, 51.19], [0.29, 3.77, 51.17], [5.01, 4.52, 49.46], [3.11, 3.79, 49.47], [2.18, 4.51, 47.78], [0.28, 3.79, 47.77], [5.01, 4.51, 46.08], [3.11, 3.79, 46.08], [2.18, 4.51, 44.38], [0.28, 3.79, 44.38], [5.01, 4.51, 42.68], [3.11, 3.79, 42.68], [0.3, 1.68, 40.98], [0.28, 3.79, 40.98], [5.01, 4.51, 39.28], [3.11, 3.79, 39.28], [2.18, 4.51, 37.58], [0.28, 3.79, 37.58], [5.01, 4.51, 35.88], [3.11, 3.79, 35.88], [2.19, 4.5, 34.18], [0.29, 3.78, 34.2], [5.01, 4.53, 32.53], [3.13, 3.77, 32.5], [2.24, 4.32, 30.66], [0.28, 3.79, 30.89], [0.98, 7.47, 52.5], [4.89, 6.62, 53.03], [2.18, 4.52, 51.19], [2.18, 6.6, 51.17], [1.24, 7.35, 49.46], [4.99, 6.62, 49.47], [4.07, 7.34, 47.78], [2.17, 6.62, 47.77], [1.24, 7.34, 46.08], [5.0, 6.62, 46.08], [4.07, 7.34, 44.38], [2.17, 6.62, 44.38], [1.24, 7.34, 42.68], [5.0, 6.62, 42.68], [2.18, 4.51, 40.98], [2.17, 6.62, 40.98], [1.24, 7.34, 39.28], [5.0, 6.62, 39.28], [4.07, 7.34, 37.58], [2.17, 6.62, 37.58], [1.24, 7.34, 35.88], [5.0, 6.62, 35.88], [4.06, 7.36, 34.21], [2.17, 6.61, 34.19], [1.26, 7.37, 32.49], [5.02, 6.6, 32.53], [3.86, 7.51, 31.17], [2.18, 6.53, 30.8], [2.87, 1.81, 52.5], [1.12, 0.96, 53.03], [4.07, 7.35, 51.19], [4.06, 0.94, 51.17], [3.12, 1.69, 49.46], [1.22, 0.96, 49.47], [0.3, 1.68, 47.78], [4.05, 0.96, 47.77], [3.12, 1.68, 46.08], [1.22, 0.96, 46.08], [0.3, 1.68, 44.38], [4.05, 0.96, 44.38], [3.12, 1.68, 42.68], [1.22, 0.96, 42.68], [4.07, 7.34, 40.98], [4.05, 0.96, 40.98], [3.12, 1.68, 39.28], [1.22, 0.96, 39.28], [0.3, 1.68, 37.58], [4.05, 0.96, 37.58], [3.12, 1.68, 35.88], [1.22, 0.96, 35.88], [0.3, 1.68, 34.18], [4.05, 0.96, 34.19], [3.13, 1.67, 32.49], [1.2, 0.97, 32.46], [0.29, 1.67, 30.59], [3.96, 0.96, 30.73]], "largest_force_eV_per_A": 0.073}, "notes_on_the_results": {"warnings": ["Alone, the slab of BAs has states deep in its gap, as a face that isn't fully reconstructed does. Its bare levels, the dipole and the work may therefore be far from a real surface's, and so may the line-up where the crystals hardly bond.", "The joined cell has next to no gap in r²SCAN, so the offsets depend on how the states there are filled.", "The joined cell has rearranged, moving an atom of O in Pb₂O₃ by 3.8 Å, and another search could end elsewhere.", "The crystals have begun to react or mix, and the values include that. These atoms have lost at least half of their shortest bonds to their own crystal, and are bonded to the other: 1 O of Pb₂O₃ (from Pb to B)."]}, "run_times": ["structure search with the learned potential PET-MAD and D3 (154 atoms): 363 s on 16 vCPUs (AMD EPYC).", "r²SCAN+rVV10 potentials and edges of a bulk crystal in our DFT code, 2 runs (2 to 20 atoms): 4 to 25 s each on 16 vCPUs (AMD EPYC, Intel Xeon).", "HSE06 band edges of a bulk crystal in our DFT code (20 atoms): 13 s on 60 vCPUs (AMD EPYC).", "HSE06 band edges of a bulk crystal in our DFT code (2 atoms): 8 s on 16 vCPUs (Intel Xeon).", "r²SCAN+rVV10 relaxation of a slab in our DFT code, 3 runs (70 to 154 atoms): 109 to 1,274 s each on 16 vCPUs (Intel Xeon).", "r²SCAN+rVV10 single point of a slab in our DFT code, 3 runs (70 to 154 atoms): 53 to 415 s each on 16 vCPUs (Intel Xeon)."]}